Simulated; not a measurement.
{"formula": "Fr2SiCl6", "space_group": "Fm-3m", "property": "orbital make-up of the electronic states", "method": {"name": "r²SCAN+rVV10, with Löwdin's projections of the states", "program": "our DFT code", "known_error": "In our tests on 61 crystals, our DFT code and VASP agreed within 0.05 eV on a centre and 1 point on a share nine times in ten, but another choice of orbitals often changes a share by 10 to 60% of itself, and typically moves a centre by 0.1 eV, or by 0.3 for an early metal's d and 0.7 for a metal's p."}, "notes": ["Our DFT code projects the states on free atoms' orbitals, made orthogonal by Löwdin's method, and our own script averages over energy, so counts and shares are approximate.", "A shell's centre is the mean energy of the middle 80% of its filled states, over all its element's atoms, and its marks are the means around their 10% and 90% points. Its count includes its share of the bonds, so a formally empty shell has one too.", "Energies are from the valence-band top, and states are counted down to −17 eV. A shell may have gaps between its marks, so its centre is a mean and needn't be a level. Weight in a distant band can pull a mark far out, and the centre too.", "The shares of the highest filled and the lowest empty state are means over any states that are degenerate with them. Those within 0.3 eV can differ, since a flatter band nearby can outweigh that state.", "The values leave out spin–orbit coupling.", "The remaining notes are on the crystal's structure and ground state.", "Nearly all the compounds of Fr from which the hull is built are copies of like elements' compounds, so a missing competing phase is likelier than usual.", "The gap of a halide in r²SCAN+rVV10 is typically 25 to 35% too narrow, by our tests."], "caution": "Some of these results are doubtful; see the notes after them.", "structure": {"cell": {"a": 10.273}, "sites": [["Fr", "8c", 0.25, 0.25, 0.25], ["Si", "4a", 0, 0, 0], ["Cl", "24e", 0.2173, 0, 0]], "relaxed_in": "r²SCAN+rVV10", "starting_structure": "a guess, made by putting other elements into another crystal's structure, with its cell estimated from like compounds, by learned potentials and a fit to DFT's volumes"}, "values": {"filled_shells": {"Si 3p": {"electrons_per_atom": 2.0, "centre_eV": null, "lower_mark_eV": null, "upper_mark_eV": -3.6}, "Cl 3p": {"electrons_per_atom": 5.5, "centre_eV": -1.47, "lower_mark_eV": -4.2, "upper_mark_eV": -0.2}}, "shares_within_0.3_eV_of_the_valence_band_top_percent": {"Cl 3p": 99, "the rest": 1}, "shares_within_0.3_eV_of_the_conduction_band_bottom_percent": {"Cl 3p": 40, "the rest": 60}, "shares_of_the_highest_filled_state_percent": {"Cl 3p": 100}, "shares_of_the_lowest_empty_state_percent": {"Cl 3p": 38, "the rest": 62}}, "ground_state": {"method": "r²SCAN+rVV10", "program": "our DFT code", "energy_above_hull_meV_per_atom": 0, "magnetic_order": "none"}, "notes_on_the_results": {"notes": ["Part of Si 3p lies far down, among the s bands, which pull its lower mark down to −14.1 eV, and can pull its centre too, which comes out at −7.70 eV, so neither is given as a value.", "The rest of the states lies in shells that aren't named, such as most elements' outer s, or in no orbital, as between the atoms. At the conduction-band bottom it is so large that the named shells are a poor description. Most metals' empty p shells aren't projected on, so their neighbours' counts and shares take in part of that weight."]}, "run_times": {"this_property": ["Our DFT code, r²SCAN+rVV10 single point with density of states (9 atoms, 5×5×5 k-mesh, 10×10×10 k-mesh for the density of states): 14 s on 16 vCPUs (Intel Xeon)."]}}